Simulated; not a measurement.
{"formula": "FrAuBr4", "space_group": "P2_1/c", "property": "Bader charges", "method": {"name": "r²SCAN+rVV10, with Bader's analysis of the density", "program": "our DFT code", "known_error": "In our tests on over 100 crystals, our DFT code's and VASP's mean charges of an element differed by 0.01 e in the median, and by about 0.3 e at most, in perchlorates, where our DFT code's match a calculation with all the electrons."}, "notes": ["A Bader charge is not an oxidation state: in a salt it's usually smaller, and in an alloy it also counts how the atoms share the space.", "Our own script averages the atoms' charges, and gives any maximum of the density on a bond between two like atoms of a non-metal or metalloid to those atoms.", "The values leave out spin–orbit coupling.", "The remaining notes are on the crystal's structure and ground state.", "Nearly all the compounds of Fr from which the hull is built are copies of like elements' compounds, so a missing competing phase is likelier than usual.", "In our tests on compounds of Rh, Ir, Pd, Pt or Au with oxygen or a halogen, the gap in r²SCAN+rVV10 was typically 30 to 50% narrower than HSE06's, which may itself be too wide.", "With spin–orbit coupling a gap in r²SCAN+rVV10 is usually too narrow, so it needn't be nearer the real one than the gap without."], "structure": {"cell": {"a": 7.625, "b": 6.472, "c": 10.464, "beta": 122.08}, "sites": [["Fr", "2a", 0, 0, 0], ["Au", "2d", 0.5, 0, 0.5], ["Br", "4e", 0.1271, 0.0081, 0.3933], ["Br", "4e", 0.4516, 0.7117, 0.3311]], "relaxed_in": "r²SCAN+rVV10", "starting_structure": "a guess, made by putting other elements into another crystal's structure, with its cell estimated from like compounds, by learned potentials and a fit to DFT's volumes"}, "values": {"mean_charges_e": {"Fr": 0.86, "Au": 0.53, "Br": -0.35}, "mean_basin_volumes_Å3": {"Fr": 41.8, "Au": 24.3, "Br": 37.3}}, "ground_state": {"method": "r²SCAN+rVV10", "program": "our DFT code", "energy_above_hull_meV_per_atom": 0, "magnetic_order": "none"}, "run_times": {"this_property": ["Our DFT code, r²SCAN+rVV10 single point with Bader charges (12 atoms, 90 k-points): 29 s on 16 vCPUs (Intel Xeon)."]}}